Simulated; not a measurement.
{"formula": "Rb2CdP2S6", "space_group": "P2_1/c", "property": "band gap", "method": {"name": "HSE06, without phonons or spin–orbit coupling, but for the values that name the coupling", "program": "dft", "known_error": "In our tests on 150 semiconductors to which it gave 1 to 4 eV, HSE06 missed the measured gap by 0.3 eV on average, and was up to about 1 eV too narrow in ionic ones."}, "notes": ["HSE06's band edges were sought on its k-mesh, at points where the ground state's bands lie at or near their edges, and where its own levels pointed to a narrower gap. So a place that symmetry doesn't fix is usually taken from those bands, and is only rough.", "Coordinates of k are in the reciprocal axes of the conventional cell."], "structure": {"cell": {"a": 6.314, "b": 12.21, "c": 9.057, "beta": 124.93}, "sites": [["Rb", "4e", 0.2883, 0.1757, 0.519], ["Cd", "2a", 0, 0, 0], ["P", "4e", 0.3463, 0.5414, 0.3707], ["S", "4e", 0.054, 0.0687, 0.7385], ["S", "4e", 0.2335, 0.6733, 0.4456], ["S", "4e", 0.4777, 0.0769, 0.2523]], "relaxed_in": "r²SCAN+rVV10", "starting_structure": "a guess, made by putting other elements into another crystal's structure, and relaxing or resizing it with learned potentials"}, "values": {"band_gap_eV": 3.9, "gap_type": "indirect", "valence_top_at": "near k = (0.36, 0.06, −0.64)", "conduction_bottom_at": "near k = (0.41, 0, −0.27)", "least_direct_gap_eV": 3.97, "least_direct_gap_at": "near k = (0.38, 0, −0.34)", "band_gap_with_spin_orbit_eV": 3.9}, "ground_state": {"method": "r²SCAN+rVV10", "program": "dft", "energy_above_hull_meV_per_atom": 0, "band_gap_eV": 3.19, "magnetic_order": "none"}, "notes_on_the_results": {"notes": ["At their nearest, the two edges' k-points lie 0.24 Å⁻¹ apart.", "Spin–orbit coupling doesn't change the gap in r²SCAN on this structure, and so is taken not to change HSE06's."]}, "run_times": {"this_property": ["HSE06 single point with band energies (22 atoms, 12 k-points, bands at 9 k-points): 25 s on 16 vCPUs (AMD EPYC).", "r²SCAN single point (22 atoms, 18 k-points): 18 s on 4 vCPUs (Intel Xeon).", "r²SCAN single point (22 atoms, 84 k-points): 9 s on 16 vCPUs (AMD EPYC).", "r²SCAN single point with band energies, 3 runs (22 atoms, 18 k-points): from 11 s (bands at 76 k-points) to 31 s (bands at 58 k-points) on 16 vCPUs, summing to 57 s.", "r²SCAN+SOC single point with band energies (22 atoms, 18 k-points, with a search for the band edges over many further k-points): 19 s on 16 vCPUs (AMD EPYC).", "Together these used 31 vCPU-minutes.", "Of these, the runs added for a study of the band edges with spin–orbit coupling (methods run: r²SCAN, r²SCAN+SOC) used 24 vCPU-minutes.", "A calculation may also rest on runs that weren't added for it."]}}